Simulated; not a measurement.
{"film": "amorphous In–Ga–Zn oxide (In:Ga:Zn = 4:1:1)", "defect": "an oxygen vacancy", "series": "Oxygen vacancies in amorphous In–Ga–Zn oxide (In:Ga:Zn = 4:1:1), from site to site", "method": "Plane-wave PAW DFT in our DFT code, at the one k-point (¼, ¼, ¼) and at the film's own fixed lattice. r²SCAN found the structures, with the middle of a smooth cutoff at 330 eV in the searches and then at 540 eV. HSE06, DD-PBE0 and HISS are single points at those structures, at 510 eV. DD-PBE0 has 1/ε∞ = 0.257 of exact exchange, by the film's calculated ε∞, and HISS is a double range-separated hybrid. An even number of electrons was relaxed without spin, and then tested for a lower magnetic state in r²SCAN, but in the hybrids only at saddles with a narrow gap. \"HSE06, relaxed\" is no single point, but has each structure converged again in HSE06. At each charge DFT relaxed starting structures about the site, and for a full shell that stayed there a learned potential proposed more. The lowest form at the site was taken, which needn't be the lowest in the cell. Where hops were searched, it then settled, step by step, into any lower minimum that it reaches with its electrons kept, either over less than 0.2 eV or, if that minimum is no hop away, by a way no higher than its lowest hop. Values are for the settled form unless they say otherwise. A vacancy lies at that O site of the perfect film which is left over when all O are matched to those by the least movement, so it can move while trapped electrons stay on some of the same metals. An ionised one often settles at another site, and its main level then includes that move. Annealing, which wasn't done, would let an ionised one find lower sites and the glass close up further about it, and so raise its levels. A hop moves an O or H by over 1.5 Å to another site, or changes what an H is bonded to. It keeps any trapped electrons at every minimum and saddle on its way, and in r²SCAN has a barrier back of at least 0.15 eV. Its barrier is r²SCAN's highest saddle over the start, with no zero-point energy or correction for images. Where it has several, those within 0.1 eV of that one were tested too, and some lower ones, as where its prefactor is large. Its rate adds the waiting time over any of them that lengthens the wait by a quarter or more in some method. An untested one may still be the slowest. A rate is along that one way, and counts no time in any minimum but the start. A hop's end may fall further. A single hop may be undone, so these aren't the activation energies of diffusion. Climbing-image nudged elastic bands (NEBs) ran towards the likeliest neighbouring minima. A saddle was sought at each hump, and any that converged was relaxed down both sides, until saddles, or NEBs with no hump, joined the two ends, or a few rounds had run. The lowest hops found are given, with each sort of end in turn. Rates are from harmonic transition-state theory with quantum modes and no thermal expansion, times Skodje and Truhlar's tunnelling factor for a parabolic barrier. A prefactor is one saddle's rate divided by exp(−barrier/kT), so it includes the zero-point energy, which the barrier leaves out. Every method's rate has r²SCAN's prefactor, in which any other mode within 15 cm⁻¹ of zero counts as 15. The modes are the whole cell's, at the lower cutoff. Structures and charges are r²SCAN's. In, Ga and Zn count as bonded to O within 2.65, 2.35 and 2.5 Å, and to H within 2.45, 2.2 and 2.25. A bond to O is broken or made if it passes that by 0.15 Å on both sides. Coordinates are in Å from the O, the vacant site, the H or the middle of two H.", "film's_making": "The film is modelled by 7 cubic, periodic and stoichiometric cells of 174 atoms, with no surface and no hydrogen of their own. A learned potential cooled each from a melt, at 10 K/ps from 1,900 to 700 K, at no pressure. 1 more of this film's cells was dropped for beginning to crystallise. r²SCAN relaxed the cells to zero pressure, though a cube keeps a shear stress of about 1 GPa, and aged them: it put a vacancy (neutral, and +2) or a proton at each O, or a hydride beside each metal atom, relaxed, undid that and relaxed again, and kept any form that was over 0.04 eV lower with no O–O or metal–metal bond. A wider search can still find lower ones. A sputtered or ALD film isn't made so, and its structure may differ.", "known_errors": "At 34 sites r²SCAN's search was repeated with twice the effort and another seed. Of their 50 lowest barriers, 37 stayed within 0.05 eV. The rest moved by a median of 24%, and three several-fold, mostly as the defect began in another form. At the full cutoff and with opposite finite differences, 12 hops' r²SCAN prefactors moved by 0.08 of a decade (root mean square; 20%), but the harmonic approximation itself wasn't tested. Converged again in cells eight times as large, in r²SCAN at the lower cutoff, 61 barriers moved by 0.10 eV (root mean square; 12% of their mean), and most where the defect rearranges the film widely. Nine more had saddles whose filled level lay over r²SCAN's conduction edge or within 0.3 eV of it, and at least four of those ionised. Even with their electrons kept at the defect, the nine fell by 25% on average (17% in HSE06 at those structures), and two by over 75%. At the same structures, 31 r²SCAN barriers differed in VASP by 0.05 eV (root mean square; 6%). Against the RPA at the same structures, 36 barriers of defects with H were on average 12% lower in r²SCAN, and 7 to 8% in HSE06 and DD-PBE0, while HISS's scattered by 12%. For 24 of bare vacancies, the root mean square difference was 5% in HSE06 and DD-PBE0, 10% in r²SCAN and 14% in HISS. ", "lab_check": "We found no measured barrier or rate that is known to be this defect's, so these values are unchecked. Models of films' anneals and transistors' drift that were built on like calculations have missed their tests against measurements.", "cell": {"atoms": "In48 Ga12 Zn12 O102", "side_Å": 13.24, "film's_density_g/cm³": 6.37}, "site": "cell 7, site 169 (In4), an O that was chosen at random, apart from its cell's others, but its defect then led to a lower form of the cell, in which it needn't be a typical one", "charges": [{"charge": "+2", "start": {"vacant_O_site_in_the_perfect_film,_which_isn't_the_chosen_one": {"its_metals_(and_how_many_O_each_has)": "In at 2.16 Å (5 O), In at 2.18 Å (6 O), In at 2.20 Å (6 O), In at 2.25 Å (6 O)", "Bader_charge_e": -1.3, "electron's_potential_energy_over_the_mean_at_O_eV": 0.05}}, "search": "27 relaxations at neighbouring places, 59 NEBs and 69 saddles", "hops": [{"hop": "the vacancy moves", "saddles_on_the_way": 3, "film's_change": {"furthest_move": "O by 2.67 Å", "move_over_0.5_Å": "2 O", "bonds_broken": "3 In–O and 1 Zn–O", "bonds_made": "5 In–O, 1 Ga–O and 1 Zn–O"}, "saddle": {"its_unstable_mode_moves_most": "O", "moving_O's_metals": "In at 2.03 Å (5 O), In at 2.16 Å (5 O), Zn at 2.37 Å (5 O)", "atoms_within_3.5_Å_of_the_moving_O_xyz": "O 0.00 0.00 0.00; In 1.88 -0.56 0.55; In 0.30 0.56 -2.06; Zn -1.26 1.91 0.62; O -1.50 1.72 -1.35; In -1.18 -0.72 2.31; O 0.91 -0.74 2.51; O 2.26 -0.23 -1.83; O -2.59 0.67 1.60; In -1.23 -2.88 -0.27; O -0.87 -0.66 -3.23; O -2.33 -2.12 1.37; O -0.59 2.22 2.57; O -2.73 -1.74 -1.23", "imaginary_wavenumber_cm⁻¹": 77}, "end": {"metals_about_the_emptied_site": "In4"}, "end_over_the_start_eV": {"r²SCAN": -0.43, "HSE06": -0.42, "DD-PBE0": -0.42, "HISS": -0.41, "HSE06, relaxed": -0.41}, "barrier_eV": {"r²SCAN": 0.38, "HSE06": 0.49, "DD-PBE0": 0.49, "HISS": 0.59, "HSE06, relaxed": 0.5}, "barrier's_range_across_methods": {"eV": 0.21, "percent_of_their_mean": 42}, "zero-point_change_eV": -0.03, "rates": {"100 °C": {"prefactor_THz": 8.9, "log10_of_the_rate_per_second": {"r²SCAN": 7.8, "HSE06": 6.4, "DD-PBE0": 6.3, "HISS": 5.0, "HSE06, relaxed": 6.2}, "range_in_decades": 2.8}, "250 °C": {"prefactor_THz": 7.9, "log10_of_the_rate_per_second": {"r²SCAN": 9.2, "HSE06": 8.2, "DD-PBE0": 8.2, "HISS": 7.2, "HSE06, relaxed": 8.1}, "range_in_decades": 2.0}, "400 °C": {"prefactor_THz": 7.5, "log10_of_the_rate_per_second": {"r²SCAN": 10.0, "HSE06": 9.2, "DD-PBE0": 9.2, "HISS": 8.5, "HSE06, relaxed": 9.2}, "range_in_decades": 1.5}}}, {"hop": "the vacancy moves", "saddles_on_the_way": 3, "film's_change": {"furthest_move": "O by 2.56 Å", "move_over_0.5_Å": "4 O, 1 Ga, 1 Zn and 2 In", "bonds_broken": "5 In–O, 1 Ga–O and 2 Zn–O", "bonds_made": "7 In–O, 1 Ga–O and 1 Zn–O"}, "saddle": {"its_unstable_mode_moves_most": "O", "moving_O's_metals": "In at 2.03 Å (5 O), In at 2.13 Å (6 O), In at 2.14 Å (5 O)", "atoms_within_3.5_Å_of_the_moving_O_xyz": "O 0.00 0.00 0.00; In -1.91 0.35 -0.60; In 2.05 0.57 -0.13; In -0.28 -0.90 1.92; O 1.86 -0.24 1.93; Ga 1.40 -2.39 -0.49; O -2.34 -0.95 1.34; O 0.42 -2.70 0.95; O -1.45 1.84 -2.02; O 2.76 -1.28 -0.76; O 1.86 2.56 0.47; O 1.98 1.39 -2.23", "imaginary_wavenumber_cm⁻¹": 92}, "end": {"metals_about_the_emptied_site": "In3Ga"}, "end_over_the_start_eV": {"r²SCAN": -0.23, "HSE06": -0.03, "DD-PBE0": -0.04, "HISS": 0.03, "HSE06, relaxed": -0.01}, "barrier_eV": {"r²SCAN": 0.5, "HSE06": 0.6, "DD-PBE0": 0.59, "HISS": 0.61, "HSE06, relaxed": 0.61}, "barrier's_range_across_methods": {"eV": 0.11, "percent_of_their_mean": 19}, "zero-point_change_eV": -0.01, "rates": {"100 °C": {"prefactor_THz": 5.6, "log10_of_the_rate_per_second": {"r²SCAN": 6.0, "HSE06": 4.6, "DD-PBE0": 4.7, "HISS": 4.5, "HSE06, relaxed": 4.5}, "range_in_decades": 1.5}, "250 °C": {"prefactor_THz": 5.6, "log10_of_the_rate_per_second": {"r²SCAN": 7.9, "HSE06": 6.9, "DD-PBE0": 7.0, "HISS": 6.8, "HSE06, relaxed": 6.9}, "range_in_decades": 1.1}, "400 °C": {"prefactor_THz": 5.5, "log10_of_the_rate_per_second": {"r²SCAN": 9.0, "HSE06": 8.2, "DD-PBE0": 8.3, "HISS": 8.1, "HSE06, relaxed": 8.2}, "range_in_decades": 0.8}}}, {"hop": "the vacancy moves", "saddles_on_the_way": 4, "film's_change": {"furthest_move": "O by 3.43 Å", "move_over_0.5_Å": "3 O and 1 In", "bonds_broken": "5 In–O and 2 Zn–O", "bonds_made": "8 In–O"}, "saddle": {"its_unstable_mode_moves_most": "O", "moving_O's_metals": "Zn at 1.98 Å (4 O), In at 2.11 Å (6 O), In at 2.36 Å (5 O), In at 2.54 Å (6 O)", "atoms_within_3.5_Å_of_the_moving_O_xyz": "O 0.00 0.00 0.00; Zn -1.56 0.80 -0.93; In 1.18 -0.10 1.75; In -1.35 -1.80 0.71; In 1.42 -1.84 -1.01; O 0.77 -2.27 0.99; O 2.64 0.81 0.33; O -0.45 -2.05 -1.84; O -2.78 -0.27 0.27; In 2.10 2.10 -1.32; O 1.04 3.09 0.36; O -1.54 2.83 -0.92; O -1.74 0.39 -2.85", "imaginary_wavenumber_cm⁻¹": 79}, "end": {"metals_about_the_emptied_site": "In3Zn"}, "end_over_the_start_eV": {"r²SCAN": -1.21, "HSE06": -1.28, "DD-PBE0": -1.29, "HISS": -1.45, "HSE06, relaxed": -1.26}, "barrier_eV": {"r²SCAN": 0.5, "HSE06": 0.58, "DD-PBE0": 0.57, "HISS": 0.61, "HSE06, relaxed": 0.6}, "barrier's_range_across_methods": {"eV": 0.11, "percent_of_their_mean": 20}, "zero-point_change_eV": 0.0, "rates": {"100 °C": {"prefactor_THz": 0.34, "log10_of_the_rate_per_second": {"r²SCAN": 4.7, "HSE06": 3.8, "DD-PBE0": 3.8, "HISS": 3.2, "HSE06, relaxed": 3.4}, "range_in_decades": 1.5}, "250 °C": {"prefactor_THz": 0.34, "log10_of_the_rate_per_second": {"r²SCAN": 6.7, "HSE06": 6.0, "DD-PBE0": 6.0, "HISS": 5.6, "HSE06, relaxed": 5.7}, "range_in_decades": 1.1}, "400 °C": {"prefactor_THz": 0.33, "log10_of_the_rate_per_second": {"r²SCAN": 7.8, "HSE06": 7.2, "DD-PBE0": 7.2, "HISS": 6.9, "HSE06, relaxed": 7.0}, "range_in_decades": 0.8}}}], "notes": ["It also shifts to and from a neighbouring place, over less than 0.2 eV and with too low a barrier back to count as a hop."]}, {"charge": "0", "start": {"vacant_O_site_in_the_perfect_film": {"its_metals_(and_how_many_O_each_has)": "In at 2.14 Å (6 O), In at 2.18 Å (6 O), In at 2.24 Å (5 O), In at 2.40 Å (5 O)", "Bader_charge_e": -1.29, "electron's_potential_energy_over_the_mean_at_O_eV": 0.02}, "trapped_electrons": {"of_the_highest_filled_level": "In with 3 O has 22% (and gains 0.67 e), In with 5 O has 14% (and gains 0.43 e)", "closest_of_those_metals": "In–In at 2.79 Å, against 3.05 in the perfect film"}}, "search": "14 relaxations at neighbouring places, 13 NEBs and 14 saddles", "ionising": "It can give electrons to the conduction band. In r²SCAN the lowest such way found has its top 0.57 eV over the start. That is only an upper bound, and has no rate, since the band lies well over its true edge at this k-point. That way is lower than any hop that was found at this charge, so in r²SCAN it would probably ionise first.", "hops": [{"hop": "the vacancy moves", "saddles_on_the_way": 1, "film's_change": {"furthest_move": "O by 3.12 Å", "move_over_0.5_Å": "2 O and 1 In", "bonds_broken": "3 In–O", "bonds_made": "4 In–O"}, "saddle": {"its_unstable_mode_moves_most": "O", "moving_O's_metals": "In at 2.01 Å (4 O), In at 2.11 Å (5 O)", "atoms_within_3.5_Å_of_the_moving_O_xyz": "O 0.00 0.00 0.00; In -1.54 1.10 0.69; In 2.07 0.02 0.38; Ga -1.29 -2.23 -1.05; O 0.14 -1.78 -2.15; O -2.59 -1.10 -0.42; O 2.19 2.05 -0.21; In -0.24 -0.57 3.01; O 2.22 -2.19 0.61; In -0.47 -0.08 -3.24; O 2.91 -0.22 -1.60; O -1.00 3.12 1.17", "imaginary_wavenumber_cm⁻¹": 188}, "end": {"trapped_electrons": {"of_the_highest_filled_level": "In with 3 O has 24% (and gains 0.67 e), In with 5 O has 16% (and gains 0.45 e)", "closest_of_those_metals": "In–In at 2.97 Å, against 3.43 in the perfect film"}, "metals_about_the_emptied_site": "In3"}, "end_over_the_start_eV": {"r²SCAN": -0.49, "HSE06": -0.44, "DD-PBE0": -0.44, "HISS": -0.45, "HSE06, relaxed": -0.44}, "barrier_eV": {"r²SCAN": 1.83, "HSE06": 2.08, "DD-PBE0": 2.15, "HISS": 2.48, "HSE06, relaxed": 2.08}, "barrier's_range_across_methods": {"eV": 0.65, "percent_of_their_mean": 30}, "zero-point_change_eV": -0.05, "rates": {"100 °C": {"prefactor_THz": 110.0, "log10_of_the_rate_per_second": {"DD-PBE0": -15.0}}, "250 °C": {"prefactor_THz": 95.0, "log10_of_the_rate_per_second": {"DD-PBE0": -6.8}}, "400 °C": {"prefactor_THz": 89.0, "log10_of_the_rate_per_second": {"DD-PBE0": -2.2}}}, "notes": ["At the saddle, in r²SCAN, HSE06, HISS and relaxed HSE06, the highest filled level lies over the conduction edge or within 0.3 eV of it, so in a larger cell the band may take its electrons."]}]}], "note_on_the_runs": "A run of rough relaxations has up to four, with the time of all and the steps of the longest.", "run_times": ["rough r²SCAN relaxations of a search, in our DFT code, 15 runs (173 atoms): 77 to 540 s each on 8 vCPUs (AMD EPYC).", "rough r²SCAN bands, with their saddles and descents, in our DFT code, 72 runs (173 atoms): 150 to 1,505 s each on 8 vCPUs (AMD EPYC, Intel Xeon).", "r²SCAN saddle search and single point, in our DFT code, 5 runs (173 atoms): 240 to 620 s each on 8 vCPUs (AMD EPYC).", "single points in HSE06, DD-PBE0, HISS, with the search for lower states, in our DFT code, 8 runs (173 atoms): 53 to 153 s each on one H200.", "HSE06 saddle search and single point, in our DFT code, 4 runs (173 atoms): 28 to 36 s each on one H200.", "r²SCAN relaxation and single point, in our DFT code, 4 runs (173 atoms): 245 to 338 s each on 8 vCPUs (AMD EPYC).", "HSE06 relaxation and single point, in our DFT code, 4 runs (173 atoms): 28 to 38 s each on one H200.", "the whole cell's rough r²SCAN force constants, by finite differences, in our DFT code, 6 runs (173 atoms): 176 to 235 s each on one H200."]}